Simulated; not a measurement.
{"series": "Adsorption of the hydrides of group 15 on fluorinated rutile SnO₂(110), with 4.7 terminal F and 4.7 bridging F per nm²", "what_changes": "the element", "about": "These values are gathered from the members' own records, and the series may have further members that aren't given here. A pair of members is compared in the methods that have both. The methods disagree on it if two put it in opposite orders, each by more than any stated margin, and it's otherwise too close to tell if one is within that margin. Signs are counted likewise. A percentage is null where the mean size is within the margin. Agreement between methods doesn't show that they're right.", "quantities": [{"quantity": "adsorption energy, in eV", "methods_and_checks": ["Plane-wave PAW DFT, with one adsorbate in a periodic slab's cell. A learned potential proposed the poses, r²SCAN+rVV10 relaxed the best, and the other functionals took its lowest structure, which they relaxed again on metals and left as it was elsewhere, so another form may be lower in them. Each value is for the lowest structure found in which the adsorbate stays whole, counted from the clean slab and the free adsorbate, and is negative for binding. A member that reacted in every start, or in effect in its lowest structure, is missing. Reactions weren't searched for and no barrier was calculated, so a member with no remark on a lower product may be only metastable too. Members can also differ in their cell, as each one's coverage shows, and unlike surfaces in their slab's thickness and in how fully they're ended."], "members": [{"member": "NH3", "note": "0.8 per nm²; N bonded to the surface's Sn at 2.26 Å, hydrogen-bonded; its class is unchecked against measurements", "r²SCAN+rVV10": -1.24, "rev-vdW-DF2": -1.08, "RPBE-D3": -0.89, "HSE06-D3": -1.17, "ωB97M-V": -1.21}, {"member": "PH3", "note": "0.8 per nm²; P bonded to the surface's Sn at 2.69 Å; its class is unchecked against measurements; its own record has a doubt", "r²SCAN+rVV10": -0.58, "rev-vdW-DF2": -0.51, "RPBE-D3": -0.34, "HSE06-D3": -0.65, "ωB97M-V": -0.52}, {"member": "AsH3", "note": "0.8 per nm²; no bond to the surface; on a denser k-mesh than usual; its class is unchecked against measurements", "r²SCAN+rVV10": -0.33, "rev-vdW-DF2": -0.36, "RPBE-D3": -0.33}], "agreement": {"margin": 0.05, "all methods": {"on_each_member's_sign": {"agree": 3, "disagree": 0}, "on_each_pair's_order": {"agree": 2, "disagree": 0, "too_close_to_tell": 1}}, "rev-vdW-DF2 against r²SCAN+rVV10": {"on_each_member's_sign": {"agree": 3, "disagree": 0}, "on_each_pair's_order": {"agree": 3, "disagree": 0}, "mean_difference": 0.0667, "mean_absolute_difference_as_percent_of_the_mean_size": 12.1, "mean_absolute_difference_in_changes_between_members_as_percent_of_their_mean_size": 20.9}, "RPBE-D3 against r²SCAN+rVV10": {"on_each_member's_sign": {"agree": 3, "disagree": 0}, "on_each_pair's_order": {"agree": 2, "disagree": 0, "too_close_to_tell": 1}, "mean_difference": 0.197, "mean_absolute_difference_as_percent_of_the_mean_size": 27.4, "mean_absolute_difference_in_changes_between_members_as_percent_of_their_mean_size": 38.5}, "HSE06-D3 against r²SCAN+rVV10": {"on_each_member's_sign": {"agree": 2, "disagree": 0}, "on_each_pair's_order": {"agree": 1, "disagree": 0}, "mean_difference": 0.0, "mean_absolute_difference_as_percent_of_the_mean_size": 7.7, "mean_absolute_difference_in_changes_between_members_as_percent_of_their_mean_size": 21.2}, "ωB97M-V against r²SCAN+rVV10": {"on_each_member's_sign": {"agree": 2, "disagree": 0}, "on_each_pair's_order": {"agree": 1, "disagree": 0}, "mean_difference": 0.045, "mean_absolute_difference_as_percent_of_the_mean_size": 4.9, "mean_absolute_difference_in_changes_between_members_as_percent_of_their_mean_size": 4.5}}}]}